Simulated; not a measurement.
{"material": "ZnS with Ca on 50% of the cation sites, stress-free", "wanted": "its permittivity, stiffness and piezoelectric constants", "series": ["ZnS with 24 X on cation sites, in a cell of 48 formula units, stress-free: the element X changes", "ZnS with n Ca on cation sites, in a cell of 48 formula units, stress-free: the number n changes"], "method": "Plane-wave PAW DFT, at 0 K, in a neutral periodic cell of 48 formula units, Zn24Ca24S48, with a smooth cutoff centred at 570 eV. Structures were searched with the learned potential PET-MAD, and relaxed on the forces of r²SCAN+rVV10. The cations are in one fixed quasi-random arrangement. The cell's a and c are relaxed, and it keeps its hexagonal shape.", "phases": {"wurtzite": {"not_found": "It stayed polar, but distorted past our own limit of 0.40 Å rms. It ended with a mean buckling of 0.4 Å, 6 columns flat, and its atoms 0.43 Å rms sideways from their sites."}}, "run_times": ["one phase's search with PET-MAD, and its r²SCAN+rVV10 relaxations, 2 runs (96 atoms): 594 to 642 s each on 8 vCPUs (Intel Xeon)."]}